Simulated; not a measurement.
{"title": "Diffusion of Re through Pd₂Si, as an interstitial", "series": ["Guests in Pd₂Si, between the sites", "Re in silicides, between the sites"], "method": "Plane-wave PAW DFT in our DFT code, in a neutral periodic cell of the ideal crystal, of fixed size, at 0 K, with no zero-point energy or spin–orbit coupling. The learned potential PET-OMat-S 1.0 proposed starting structures, and gives none of the values. r²SCAN relaxed them with quicker settings: a 2×2×2 k-mesh, a smearing of 0.2 eV, coarser grids, larger cores for a host's late metals, and plane waves that fade out around 390 eV. r²SCAN's energies are single points at those structures, on a 6×6×5 mesh (interpolated from a coarser one) with that cutoff at 450 eV and a search for lower electronic and magnetic states, and are extrapolated from a smearing of 0.1 eV to none. PBEsol, RPBE and optB86b-vdW gave single points on the coarse mesh, with spin only where r²SCAN has moments and with those structures stretched to each one's own lattice, and take r²SCAN's correction for the mesh.", "search": "The potential found 13 forms and tried 81 paths between them. r²SCAN then made 21 relaxations, screened the saddles that could matter by single points, and made 13 climbing-image elastic bands, from bent starts. No saddle's vibrations were calculated. The search lets the guest push out a host atom that stays near, but adds no other defect to the ideal crystal. This is diffusion through the perfect lattice, while in a real film grain boundaries are often much faster.", "definitions": "The migration barrier is the highest saddle of the lowest path found on which the guest can travel without end, over the defect's lowest form. The highest saddle over the guest's own element is the solution energy plus the barrier. The guest comes from hexagonal close-packed Re. A relaxation volume is by how much the defect would swell the crystal at a fixed shape (which the bulk modulus also assumes), and directions are on the conventional cell's three axes.", "known_errors": "Interstitials' barriers in compounds haven't been checked against measurements. In tests, a final mesh 1.6 times as dense moved 9 barriers by 0.01 eV on average (0.4% of their size, and 0.03 eV at most), and 21 vacancies' formation energies by 0.03 eV on average (1.4% of their size, and 0.13 eV at most). Cells of twice the size moved 14 barriers by 0.09 eV on average (3.0% of their size, and 0.39 eV at most), and 12 vacancies' formation energies by 0.07 eV on average (2.3% of their size, and 0.29 eV at most). VASP in our DFT code's place moved 7 barriers by 0.01 eV on average (0.3% of their size, and 0.02 eV at most), and 4 vacancies' formation energies by 0.01 eV on average (0.3% of their size, and 0.02 eV at most). The search can miss a lower path or form. Of 53 routes that a test searched again, twice as hard and with other potentials, 4 ended with a saddle or a resting form over 0.1 eV lower, and 2 with one that much higher, by up to 23% of the barrier. ", "doubts": ["Some of these results are doubtful; see the notes after them."], "host": {"name": "Pd₂Si", "structure": "Fe₂P type", "space_group": "P-62m (189)", "r²SCAN lattice constants, Å": [6.468, 6.468, 3.505], "r²SCAN bulk modulus, GPa": 194, "supercell": "108 sites, at least 11.2 Å from their images", "formation energy, eV per atom": {"r²SCAN": -0.69, "PBEsol": -0.76, "RPBE": -0.66, "optB86b-vdW": -0.67}, "r²SCAN mean Bader charges, e": {"Pd": -0.38, "Si": 0.77}, "r²SCAN chemical potentials, in eV from the pure elements'": {"Pd-rich": {"Pd": 0.0, "Si": -2.08}, "Si-rich": {"Pd": -1.04, "Si": 0.0}}}, "values": {"migration barrier, eV": {"r²SCAN": 2.76, "PBEsol": 2.81, "RPBE": 2.54, "optB86b-vdW": 2.71}, "solution energy, eV": {"r²SCAN": 2.4, "PBEsol": 2.75, "RPBE": 2.26, "optB86b-vdW": 2.51}, "highest saddle over the guest's own element, eV": {"r²SCAN": 5.16, "PBEsol": 5.56, "RPBE": 4.8, "optB86b-vdW": 5.22}, "directions": "That barrier is for travel along [0 0 1] or any equivalent. No way in all three dimensions was established.", "with the guest never resting on a host atom's site": {"lowest such form over the lowest of all, eV": {"r²SCAN": 0.11, "PBEsol": 0.02, "RPBE": 0.08, "optB86b-vdW": 0.06}, "migration barrier from that form, eV": {"r²SCAN": 2.65, "PBEsol": 2.79, "RPBE": 2.45, "optB86b-vdW": 2.65}}, "agreement": "r²SCAN, PBEsol, RPBE and optB86b-vdW put the migration barrier from 2.54 to 2.81 eV, a spread of 10% of r²SCAN's value."}, "rates": {"about": "Each is log₁₀ of a rate in s⁻¹, as ν exp(−E/kT) with that functional's energy. ν is 2.6 THz, the frequency in a sine-shaped well of the limiting hop's r²SCAN height, length and mass. That leaves out the entropy and the number of equivalent hops, which can add two or more decades, and an error of 0.1 eV is 0.75 decades at 400 °C.", "one interstitial's passages over the highest saddle": {"100 °C": {"r²SCAN": -24.9, "PBEsol": -25.5, "RPBE": -21.8, "optB86b-vdW": -24.2}, "400 °C": {"r²SCAN": -8.2, "PBEsol": -8.6, "RPBE": -6.6, "optB86b-vdW": -7.9}, "800 °C": {"r²SCAN": -0.5, "PBEsol": -0.8, "RPBE": 0.5, "optB86b-vdW": -0.3}}}, "the lowest form, in r²SCAN": {"form": "The guest is on a site of Pd, 0.08 Å from its centre. Empty or shared sites: Pd (2.8 Å from the guest), Pd (2.8 Å from the guest). An atom of Pd (2.9 Å from the guest) lies off the sites, 2.36 Å from an atom of Si. An atom of Pd (2.9 Å from the guest) lies off the sites, 2.37 Å from an atom of Si. An atom of Pd (3.3 Å from the guest) lies off the sites, 2.34 Å from an atom of Si.", "guest's nearest atoms' distances, Å": {"Si": [2.39, 2.4, 2.43, 2.44], "Pd": [2.87, 2.89, 2.92, 2.94, 2.94, 3.0, 3.0, 3.01]}, "guest's Bader charge, e": -0.36, "guest's Bader volume, Å³": 17.6, "guest's moment, μB": 0.0, "relaxation volume, Å³": 19.3, "atoms around the guest (x y z from it, Å)": "Si 2.29 -0.35 -0.61; Si -0.98 -2.18 -0.22; Si -0.99 1.43 -1.69; Si -0.77 1.48 1.78; Pd 0.35 -2.23 1.77; Pd 2.21 -0.39 1.82; Pd 1.01 -2.04 -1.83; Pd -2.14 -0.77 1.86; Pd 1.63 1.66 -1.80; Pd -2.36 -0.69 -1.71; Pd -0.13 2.99 -0.08; Pd -2.64 1.44 0.15; Pd 1.70 2.19 1.78; Pd -0.07 -0.03 -3.40"}, "the highest saddle, in r²SCAN": {"on a hop in which": "the guest moves 2.43 Å, an atom of Si moves 2.38 Å and an atom of Pd moves 1.78 Å", "guest's nearest atoms' distances, Å": {"Si": [2.34], "Pd": [2.54, 2.55, 2.62, 2.67, 2.72, 2.77, 2.8, 2.88]}, "guest's Bader charge, e": 0.13, "guest's Bader volume, Å³": 16.8, "guest's moment, μB": 1.35, "relaxation volume, Å³": 24.3, "guest's moment in the other methods, μB": {"PBEsol": 0.0, "RPBE": 0.86, "optB86b-vdW": 0.0}, "atoms around the guest (x y z from it, Å)": "Si -0.66 1.62 1.55; Pd -2.49 -0.43 -0.22; Pd 1.65 -1.93 -0.06; Pd 0.98 2.41 -0.23; Pd -0.72 -2.01 1.60; Pd -1.12 1.53 -1.94; Pd 2.23 0.50 1.57; Pd 2.00 0.33 -1.93; Pd -0.66 -2.04 -1.92; Si 0.05 -0.09 3.35"}, "path": {"about": "Energies here are r²SCAN's with the quicker settings, over form A, which is the lowest with the final ones. These hops can be repeated without end, and each round advances the guest by 7.01 Å along [0 0 1] on average.", "forms": {"A": {"energy, eV": 0.0, "form": "The guest is on a site of Pd, 0.08 Å from its centre. Empty or shared sites: Pd (2.8 Å from the guest), Pd (2.8 Å from the guest). An atom of Pd (2.9 Å from the guest) lies off the sites, 2.36 Å from an atom of Si. An atom of Pd (2.9 Å from the guest) lies off the sites, 2.37 Å from an atom of Si. An atom of Pd (3.3 Å from the guest) lies off the sites, 2.34 Å from an atom of Si."}, "B": {"energy, eV": 0.08, "form": "The guest is on a site of Pd, 0.61 Å from its centre. An atom of Pd (2.5 Å from the guest) lies off the sites, 2.41 Å from an atom of Si."}, "C": {"energy, eV": 2.56, "form": "The guest is on a site of Si, 0.68 Å from its centre. Empty or shared site: Si (3.7 Å from the guest). An atom of Si (2.3 Å from the guest) stands on a site of Pd. An atom of Pd (3.7 Å from the guest) lies off the sites, 2.25 Å from an atom of Si. An atom of Si (3.9 Å from the guest) lies off the sites, 2.39 Å from an atom of Pd."}, "D": {"energy, eV": 0.56, "form": "The guest lies off the sites, 1.75 Å from the nearest."}}, "hops": [{"from": "B", "to": "C", "in which": "an atom of Si moves 2.82 Å, an atom of Pd moves 1.97 Å, the guest moves 1.8 Å and an atom of Pd moves 1.52 Å", "top, eV": 2.8}, {"from": "C", "to": "D", "in which": "the guest moves 2.43 Å, an atom of Si moves 2.38 Å and an atom of Pd moves 1.78 Å", "top, eV": 2.8}, {"from": "D", "to": "C", "in which": "the guest moves 2.43 Å, an atom of Si moves 2.38 Å and an atom of Pd moves 1.78 Å", "top, eV": 2.8}, {"from": "C", "to": "B", "in which": "an atom of Si moves 2.82 Å, an atom of Pd moves 1.97 Å, the guest moves 1.8 Å and an atom of Pd moves 1.52 Å", "top, eV": 2.8}]}, "notes_on_the_results": {"doubts": ["The search stopped with hops still untried that might give a lower path."]}, "run_times": ["r²SCAN relaxation of the perfect supercell, in our DFT code (108 atoms): 83 s on 16 vCPUs (AMD EPYC).", "r²SCAN single points at the full cutoff, on the fine mesh with a search for lower electronic states, and on the coarse mesh, in our DFT code, 5 runs (108 to 109 atoms): 26 to 32 s each on one H100.", "single points in PBEsol, RPBE, optB86b-vdW, in our DFT code, 2 runs (108 to 109 atoms): 11 to 57 s each on one H100.", "relaxations of a reference crystal or molecule in each functional, in our DFT code, 8 runs (1 to 9 atoms): 6 to 83 s each on 8 vCPUs (AMD EPYC, Intel Xeon).", "a search for forms and paths with the learned potential PET-OMat-S 1.0, which only proposes structures, 2 runs (109 atoms): 1,095 to 1,251 s each on 8 vCPUs (AMD EPYC, Intel Xeon).", "a stretch of the search for the lowest path, which is many r²SCAN relaxations and elastic bands, in our DFT code (109 atoms): 1,669 s on one H100."]}